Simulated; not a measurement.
{"material": "amorphous As₁₀Sb₉Se₈₁", "family": "chalcogenide glasses", "design": {"Ge": 0, "As": 10, "Sb": 9, "Si": 0, "Ga": 0, "chalcogens": {"Se": 100}}, "nominal_atomic_percent": {"As": 10, "Sb": 9, "Se": 81.0}, "method": "One small cell of this glass. Two learned potentials were used, both NEPs fitted to r²SCAN-D3. The second is the first, fitted further with 1,739 structures of Sb with S, Se or Te. The second quenched this cell from the melt, at the density of its own larger glasses. The first's quench, which is also among the runs, only gave the glass's own record its density. r²SCAN-D3 in the DFT code relaxed the atoms without spin, with the volume held, and HSE06 was run on the result. A gap lies between a cell's highest filled and lowest empty levels at Γ. The gap without tail states leaves about four orbitals per hundred atoms out of each band. The formation energy is from the elements' crystals, with no correction. The quench is many orders of magnitude faster than any real melt's, and the glass has no hydrogen or pores, so a deposited film may be denser or lighter. This composition may crystallise or unmix when it is really melted. The potentials' structures are approximate, which can leave the gaps a little too narrow, and the second's haven't been compared with measurements. No glass with Sb and without Ge was compared with measurements.", "check_against_measurements": "None of these values has been checked against measurements.", "atoms_in_the_cell": {"As": 9, "Sb": 7, "Se": 66}, "shows_crystalline_order": false, "formation_energy_ev_per_atom": 0.015, "r2scan_gap_ev": null, "r2scan_gap_without_tail_states_ev": 1.483, "hse06_gap_ev": null, "hse06_gap_without_tail_states_ev": 1.953, "relaxation": {"converged": true, "largest_force_left_ev_per_angstrom": 0.028}, "structure_from_the_learned_potential": {"cubic_cell_side_angstrom": 13.68, "positions_angstrom": {"As": [[6.528, 5.985, 3.718], [10.525, 4.019, 7.785], [10.288, 11.56, 5.137], [11.08, 0.545, 0.32], [8.142, 12.445, 4.242], [9.505, 8.297, 5.47], [3.815, 4.494, 5.983], [4.002, 12.217, 11.436], [11.791, 10.98, 13.29]], "Sb": [[1.675, 2.784, 11.164], [5.113, 3.909, 10.08], [12.54, 6.097, 10.219], [1.475, 4.858, 2.428], [10.844, 1.286, 10.431], [2.535, 6.781, 10.175], [8.479, 2.192, 5.269]], "Se": [[6.356, 3.859, 0.739], [1.397, 0.2, 10.157], [12.682, 3.863, 8.833], [9.273, 0.833, 12.445], [4.298, 0.603, 8.145], [0.336, 1.73, 4.258], [10.915, 2.269, 6.159], [1.153, 5.482, 11.987], [6.351, 5.799, 13.124], [5.463, 9.149, 0.839], [1.675, 10.327, 4.492], [3.93, 1.103, 4.31], [4.138, 8.755, 7.829], [9.788, 13.026, 8.999], [12.668, 13.109, 12.55], [6.185, 0.055, 0.442], [10.444, 7.05, 8.659], [11.512, 7.529, 6.629], [2.122, 1.43, 5.769], [0.512, 13.568, 2.825], [6.166, 1.872, 8.795], [4.084, 2.632, 12.068], [12.765, 3.245, 13.575], [6.473, 9.016, 8.168], [9.116, 0.692, 3.237], [12.619, 4.49, 1.889], [10.051, 6.858, 13.484], [13.162, 8.298, 1.765], [7.562, 8.963, 11.603], [10.567, 9.605, 3.757], [6.492, 9.271, 2.926], [9.868, 8.556, 11.854], [3.906, 0.455, 0.796], [12.842, 10.726, 9.595], [2.104, 9.109, 11.484], [1.652, 7.354, 1.669], [5.22, 12.157, 8.543], [2.815, 3.89, 8.843], [0.556, 5.426, 4.81], [6.319, 12.534, 12.096], [4.821, 4.268, 3.748], [2.47, 6.511, 5.612], [1.073, 2.028, 0.09], [7.667, 13.559, 6.29], [13.588, 11.878, 4.33], [10.542, 11.11, 10.069], [13.614, 0.518, 8.385], [0.107, 10.377, 0.885], [9.149, 10.267, 6.805], [4.308, 9.795, 11.481], [5.173, 7.932, 4.335], [10.456, 12.071, 1.293], [4.561, 12.555, 4.785], [2.873, 12.22, 13.6], [13.228, 11.954, 7.668], [10.577, 5.041, 12.204], [6.916, 7.471, 9.893], [9.069, 4.479, 3.172], [3.368, 11.288, 3.231], [9.076, 2.945, 9.353], [3.304, 10.945, 7.876], [5.535, 5.687, 7.251], [0.593, 7.259, 8.584], [7.476, 5.524, 5.942], [4.615, 6.954, 0.618], [8.662, 3.51, 1.145]]}}, "structure_relaxed_by_dft": {"cubic_cell_side_angstrom": 13.68, "positions_angstrom": {"As": [[6.183, 5.708, 3.413], [9.999, 4.448, 7.997], [10.206, 10.906, 5.269], [10.801, 0.377, 0.325], [8.581, 12.184, 3.952], [10.537, 7.663, 5.117], [3.538, 4.209, 5.723], [3.869, 11.965, 12.252], [11.833, 10.976, 13.11]], "Sb": [[1.458, 3.241, 11.063], [5.057, 3.999, 10.068], [12.423, 6.58, 10.102], [1.251, 5.071, 2.097], [10.729, 1.663, 10.545], [2.502, 7.133, 10.548], [8.536, 2.077, 5.003]], "Se": [[6.7, 3.514, 0.417], [2.209, 0.345, 10.064], [12.294, 4.353, 8.738], [9.153, 0.539, 12.199], [4.182, 0.532, 8.396], [1.56, 1.619, 3.584], [10.617, 2.675, 6.477], [0.826, 5.691, 11.978], [6.8, 5.529, 12.871], [5.949, 8.884, 0.801], [1.11, 10.411, 4.479], [4.917, 0.181, 5.215], [3.853, 9.043, 7.691], [10.437, 0.021, 8.465], [12.757, 13.205, 12.791], [6.122, 12.703, 1.397], [10.634, 7.974, 8.757], [11.993, 8.473, 6.935], [2.585, 0.731, 5.438], [0.169, 13.501, 2.693], [6.13, 1.757, 9.072], [3.782, 3.122, 12.174], [12.286, 3.675, 13.371], [6.198, 8.931, 7.642], [10.089, 0.426, 3.774], [12.379, 5.101, 1.616], [10.005, 7.796, 13.173], [13.309, 8.104, 0.991], [6.902, 8.757, 11.283], [11.388, 9.362, 3.688], [6.862, 8.726, 2.986], [9.095, 9.432, 11.711], [4.646, 0.801, 1.183], [12.638, 10.956, 9.812], [1.557, 9.389, 11.497], [1.834, 7.607, 1.716], [5.376, 12.175, 8.868], [2.831, 4.209, 8.846], [0.397, 5.364, 4.558], [6.188, 12.235, 12.754], [4.547, 3.917, 3.56], [2.375, 6.302, 5.409], [0.49, 2.328, 13.623], [7.633, 12.599, 6.068], [13.352, 12.369, 4.619], [10.347, 11.58, 9.389], [0.472, 0.365, 8.533], [13.582, 10.474, 0.951], [8.669, 9.069, 5.724], [3.189, 9.829, 13.151], [4.965, 7.71, 3.983], [10.182, 11.843, 1.02], [4.882, 11.498, 4.948], [2.834, 13.256, 0.385], [0.091, 11.768, 7.987], [10.299, 5.94, 11.858], [6.835, 7.438, 9.341], [9.256, 4.01, 3.312], [3.081, 11.114, 3.468], [8.836, 3.33, 9.837], [3.662, 10.688, 9.425], [5.258, 5.487, 6.921], [0.818, 7.462, 8.653], [7.173, 5.242, 5.606], [5.082, 6.776, 0.262], [8.838, 3.04, 1.22]]}}, "notes_on_the_results": {"why_null": "Values of r2scan_gap_ev and hse06_gap_ev that aren't known to be sound are left out."}, "run_times": ["the first learned potential's quench at 0.5 K/ps in LAMMPS, 4 melts to a run, 4 runs (400 atoms): 5,677 to 6,202 s each on 4 vCPUs (AMD EPYC).", "the second learned potential's quench at 0.5 K/ps in LAMMPS, 16 melts to a run: 6,917 s on 16 vCPUs (AMD EPYC).", "the second learned potential's quench of small cells in LAMMPS, 6 cells to a run: 136 s on 8 vCPUs (AMD EPYC).", "r²SCAN-D3 relaxation of the atoms in the DFT code, 6 cells to a run: 318 s on 16 vCPUs (AMD EPYC).", "HSE06 single point, 6 cells to a run: 268 s on 16 vCPUs (Intel Xeon).", "r²SCAN-D3 single point, 6 cells to a run: 183 s on 16 vCPUs (Intel Xeon)."]}